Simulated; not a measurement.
{"reaction": "RuOF4 + Al(C2H5)3 → RuO(C2H5)F3 + Al(C2H5)2F", "what": "Exchange of ligands in the gas: F on Ru changes places with C2H5 on the Al of Al(C2H5)3.", "about": "One reaction of two uncharged molecules in the gas. The first is a precursor for atomic layer or chemical vapour deposition, a fragment of one or the product of its earlier exchanges, and the other a co-reactant, etchant, by-product or radical that it may meet. Such reactions run where doses overlap, and are only analogues of those on a surface. The reaction was listed by rule, so the same pair may react faster in another way, and its molecules may never have been made. Each is taken as a monomer, though some, such as BH3 and many of Al's, dimerise. Formulas show which atoms are joined, and no multiple bonds.", "method": {"program": "PySCF 2.15.1, in Gaussian basis sets with density fitting. Elements beyond Kr have scalar-relativistic core potentials, and lighter ones no relativity.", "search": "The learned potential OrbMol-v2 searched each molecule's shapes, conformers and spins. It sought the path from random guesses with the bonds half made, and by drawing the free molecules together, and followed each saddle down on both sides. Isomers of one complex are taken to interconvert freely.", "structures": "The lowest few forms of each molecule and the lowest path's saddles were relaxed in ωB97X-D3(BJ), in def2-TZVP with def2-SVP on C and H. So were that path's intermediates, and the reactants' complex and the deepest one where the potential binds them by over 34 kJ/mol, in one whole spin. That functional also gave the harmonic vibrations (by finite differences), the dipoles, the Mayer bond orders and the Hirshfeld charges, whose free atoms are spherical, spin-restricted Hartree–Fock ones. A structure that is marked as repeated is ωB97X-V's instead, as are its vibrations.", "energies": "Single points on those structures in def2-TZVPD, with no counterpoise correction. ωB97M-V is the main method, and each molecule has the spin that is lowest in it. Open shells are unrestricted, and so is a singlet saddle, pair's complex or molecule with a partly filled d shell, where ωB97X-D3(BJ) finds that lower. Those states were tested for stability only in that functional, from which the others start. The d⁰ molecules of Cr, Ru and Os were tested too, unless a doubt says otherwise, but are taken as open shells only where all four functionals prefer that by 8 kJ/mol or more, since exact exchange favours it. Other singlet molecules are restricted and untested. r²SCAN has no exact exchange, and usually puts barriers too low. Spin–orbit coupling is left out, but for the levels of free O, OH and halogen atoms, which are from separate first-order PBE0 runs in our DFT code.", "CCSD(T)": "On restricted Hartree–Fock orbitals with a frozen core, in def2-TZVPP, plus MP2's change on going to def2-QZVPP. It isn't extrapolated to a complete basis. Transition metals' outer s and p shells, and the d shells of Ga to Br and In to I, are correlated in these valence bases with no counterpoise correction, which overbinds their saddles and complexes (by up to 26 kJ/mol, or 39%, in a few tests in MP2).", "thermal_terms": "Ideal gases at 1 bar, of rigid rotors with unscaled harmonic vibrations, each in one conformer. The entropy of modes under about 100 cm⁻¹ is damped by Grimme's formula. All the methods share these terms.", "rates": "Transition-state theory from the free reactants over each saddle, with Eckart's tunnelling. That is in series with their meeting, as hard spheres 5 Å across, and with the products' parting, by detailed balance with such a meeting (or for a single product, with its falling apart at kT/h). They're forward rates, in the limit of high pressure, with any complex in a steady state. An error of 10 kJ/mol changes one eightfold at 300 °C. The shared entropies' error can be tenfold too, and isn't in the spread."}, "known_errors": ["Against measurements on small molecules, ωB97M-V missed three of our five marks. Its reaction enthalpies are off by 7 kJ/mol on average (8%) in 27 cases with no transition metal, which passed, and by 20 (24%) in 14 with one, which missed. Its 16 rates of abstraction are off threefold on average, which passed. Its 12 other rates are off twentyfold, and their changes between like cases by 106%, which missed. The worst are its only two of transition metals: Ti(NMe2)4 with NH3 is ten million times too slow, for no known reason, and Fe(CO)4 with H2, which changes spin, 20,000 times too fast. Its 20 activation energies are off by 7 kJ/mol (42%), which missed. In that order CCSD(T), which lacks that Ti case, is off by 6%, 16%, elevenfold, eightfold and 21%. Four more cases have no calculated rate. Nearly all the rates are of silanes and germanes, and none is of Mo, W, Ru, Rh or Ir, nor of an exchange between centres, a silylation, an addition to an oxo or a transfer of O.", "In 47 random cases with a rate, most of them small, a separate search from other random starts gave one over ten times higher in 1 (2%), by 300,000 times, and over ten times lower in 2.", "DFT refines only the potential's lowest saddle for a stage, unless that fails. "], "molecules": {"RuOF4": {"spin": "singlet", "other_spins_over_it_kJ_mol": {"triplet": {"ωB97M-V": 39.7, "PW6B95-D3(BJ)": 29.9, "PBE0-D3(BJ)": 22.1, "r²SCAN-D4": 12.0}}, "reacting_bonds": ["Ru–F 1.83 Å, order 0.83"], "charges_e": ["Ru +1.00"], "dipole_D": 2.36, "symmetry_number": 4}, "Al(C2H5)3": {"spin": "singlet", "reacting_bonds": ["Al–C 1.96 Å, order 1.03"], "charges_e": ["Al +0.57"], "dipole_D": 0.0, "symmetry_number": 3}, "RuO(C2H5)F3": {"spin": "singlet", "reacting_bonds": ["Ru–C 2.04 Å, order 0.95"], "charges_e": ["Ru +0.87"], "dipole_D": 3.66, "symmetry_number": 1}, "Al(C2H5)2F": {"spin": "singlet", "reacting_bonds": ["Al–F 1.67 Å, order 1.06"], "charges_e": ["Al +0.63"], "dipole_D": 1.93, "symmetry_number": 1}}, "reaction_enthalpy_at_298_K_kJ_mol": {"ωB97M-V": -269.9, "PW6B95-D3(BJ)": -270.5, "PBE0-D3(BJ)": -260.6, "r²SCAN-D4": -249.5, "CCSD(T)": -283.9, "range": "34.4 kJ/mol, 13% of their mean size", "signs": "agree"}, "of_which_zero_point_kJ_mol": 4.3, "reaction_entropy_at_298_K_J_mol_K": 13.2, "ωB97M-V_reaction_free_energy_at_1_bar_kJ_mol": {"100 °C": -275.1, "200 °C": -277.0, "300 °C": -278.9, "400 °C": -280.8}, "paths": [{"whole_spin": "singlet", "tries": 184, "path": "The lowest found. A lower one may exist.", "stages": [{"repeated": "So it was repeated in ωB97X-V, which gave any structure and vibrations here. ", "saddle_between": "the reactants' complex and the products' complex, by descents on the potential, whose saddle is like this one", "imaginary_mode_cm-1": "111i", "enthalpy_over_the_free_reactants_at_298_K_kJ_mol": {"ωB97M-V": -35.6, "PW6B95-D3(BJ)": -60.4, "PBE0-D3(BJ)": -53.3, "r²SCAN-D4": -80.1, "range": "44.5 kJ/mol, 78% of their mean size", "signs": "agree"}, "of_which_zero_point_kJ_mol": 2.1, "entropy_at_298_K_J_mol_K": -186.5, "parting": ["Ru–F 1.93 Å, order 0.56", "Al–C 2.03 Å, order 0.86"], "forming": ["Ru–C 3.07 Å, order 0.18", "Al–F 1.95 Å, order 0.33"], "charge_on_the_first_reactants_atoms_e": 0.17, "structure_Å": "Ru 0.00 0.00 0.00; F 1.88 0.42 -0.22; F -0.11 0.59 -1.71; F -1.65 -0.72 -0.36; F 0.56 -1.71 0.11; O -0.28 0.63 1.43; Al 2.17 2.32 -0.52; C 3.50 2.63 0.91; H 3.07 2.48 1.92; H 4.30 1.86 0.81; C 4.13 4.03 0.81; H 4.91 4.21 1.57; H 3.38 4.83 0.93; H 4.61 4.19 -0.18; C 2.74 2.45 -2.39; H 2.87 3.52 -2.65; H 1.93 2.09 -3.06; C 4.04 1.68 -2.69; H 3.93 0.60 -2.49; H 4.36 1.78 -3.75; H 4.88 2.04 -2.07; C 0.33 3.05 -0.06; H 0.35 3.88 -0.80; H -0.63 2.56 -0.34; C 0.22 3.62 1.36; H -0.73 4.15 1.54; H 0.29 2.83 2.13; H 1.04 4.32 1.57"}], "lowest_complexes_found": [{"what": "the products' complex", "enthalpy_over_the_free_reactants_at_298_K_kJ_mol": {"ωB97M-V": -366.2, "PW6B95-D3(BJ)": -364.5, "PBE0-D3(BJ)": -342.7, "r²SCAN-D4": -347.6, "range": "23.5 kJ/mol, 7% of their mean size", "signs": "agree"}, "entropy_at_298_K_J_mol_K": -186.7, "parting": ["Ru–F 2.16 Å, order 0.35", "Al–C 3.52 Å, order 0.00"], "forming": ["Ru–C 2.09 Å, order 0.93", "Al–F 1.80 Å, order 0.57"], "other_bonds_between_the_two": ["F–Al 1.82 Å, order 0.55"], "charge_on_the_first_reactants_atoms_e": -0.18}]}], "rates": {"°C": [100, 200, 300, 400], "log10_rate_constant_cm3_per_molecule_and_s": {"ωB97M-V": [-11.2, -12.0, -12.5, -12.9], "PW6B95-D3(BJ)": [-9.6, -9.7, -10.3, -11.0], "PBE0-D3(BJ)": [-9.6, -10.2, -10.9, -11.5], "r²SCAN-D4": [-9.6, -9.5, -9.5, -9.7], "range": [1.6, 2.5, 3.0, 3.2]}, "ωB97M-V_log10_chance_per_collision": [-1.6, -2.5, -3.0, -3.4], "ωB97M-V_limited_at_300_°C_by": "a saddle", "ωB97M-V_tunnelling_factor_at_the_highest_saddle": [1.0, 1.0, 1.0, 1.0]}, "doubts": ["Some of these results are doubtful; see the notes after them."], "notes_on_the_results": {"doubts": ["Its highest saddle lies below the free reactants in electronic energy, where transition-state theory overstates the rate. No barrier was sought on the way into the complex before it."]}, "run_times": ["search over shapes, conformers and spins, with the learned potential OrbMol-v2, 4 runs (6 to 22 atoms): 29 to 98 s each on 4 vCPUs (AMD EPYC, Intel Xeon).", "ωB97X-D3(BJ) relaxations and vibrations, and single points in four functionals, in PySCF (6 atoms): 3,253 s on 16 vCPUs (AMD EPYC).", "ωB97X-D3(BJ) relaxations and vibrations, and single points in four functionals, in PySCF, 3 runs (12 to 22 atoms): 487 to 3,334 s each on 8 vCPUs (AMD EPYC, Intel Xeon).", "search for a reaction's path, with the learned potential OrbMol-v2, 2 runs (28 atoms): 993 to 1,316 s each on 16 vCPUs (AMD EPYC, Intel Xeon).", "ωB97X-D3(BJ) saddle search and vibrations, and single points in four functionals, in PySCF (28 atoms): 17,282 s on 16 vCPUs (AMD EPYC).", "ωB97X-V saddle search and vibrations, and single points in four functionals, in PySCF (28 atoms): 4,889 s on 32 vCPUs (AMD EPYC).", "ωB97X-D3(BJ) relaxation of a complex, its vibrations, and single points in four functionals, in PySCF (28 atoms): 4,748 s on 16 vCPUs (AMD EPYC).", "CCSD(T) in a triple-zeta basis, and MP2 in that and a quadruple-zeta one, in PySCF (6 atoms): 455 s on 8 vCPUs (Intel Xeon).", "CCSD(T) in a triple-zeta basis, and MP2 in that and a quadruple-zeta one, in PySCF (22 atoms): 1,993 s on 32 vCPUs (AMD EPYC).", "CCSD(T) in a triple-zeta basis, and MP2 in that and a quadruple-zeta one, in PySCF, 2 runs (12 to 16 atoms): 998 to 2,388 s each on 16 vCPUs (AMD EPYC, Intel Xeon)."]}